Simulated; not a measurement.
{"series": "Adsorption of the fluorocarbons on Ge(100)-(2×1), with one H on each dimer atom", "what_changes": "the carbon frame", "about": "These values are gathered from the members' own records, and the series may have further members that aren't given here. A pair of members is compared in the methods that have both. The methods disagree on it if two put it in opposite orders, each by more than any stated margin, and it's otherwise too close to tell if one is within that margin. Signs are counted likewise. A percentage is null where the mean size is within the margin. Agreement between methods doesn't show that they're right.", "quantities": [{"quantity": "adsorption energy, in eV", "methods_and_checks": ["Plane-wave PAW DFT, with one adsorbate in a periodic slab's cell. A learned potential proposed the poses, r²SCAN+rVV10 relaxed the best, and the other functionals took its lowest structure, which they relaxed again on metals and left as it was elsewhere, so another form may be lower in them. Each value is for the lowest structure found in which the adsorbate stays whole, counted from the clean slab and the free adsorbate, and is negative for binding. A member that reacted in every start, or in effect in its lowest structure, is missing. Reactions weren't searched for and no barrier was calculated, so a member with no remark on a lower product may be only metastable too. Members can also differ in their cell, as each one's coverage shows, and unlike surfaces in their slab's thickness and in how fully they're ended."], "members": [{"member": "CF4", "note": "0.8 per nm²; no bond to the surface; its class is unchecked against measurements", "r²SCAN+rVV10": -0.19, "rev-vdW-DF2": -0.14, "RPBE-D3": -0.1, "HSE06-D3": -0.15, "ωB97M-V": -0.21}, {"member": "C4F6", "note": "0.8 per nm²; no bond to the surface; the search also met a lower product of a reaction, at -2.47 eV in r²SCAN+rVV10; its class is unchecked against measurements", "r²SCAN+rVV10": -0.35, "rev-vdW-DF2": -0.27, "RPBE-D3": -0.21, "HSE06-D3": -0.32, "ωB97M-V": -0.39}, {"member": "C4F8", "note": "0.8 per nm²; no bond to the surface; its class is unchecked against measurements", "r²SCAN+rVV10": -0.31, "rev-vdW-DF2": -0.23, "RPBE-D3": -0.16, "HSE06-D3": -0.26, "ωB97M-V": -0.34}], "agreement": {"margin": 0.05, "all methods": {"on_each_member's_sign": {"agree": 3, "disagree": 0}, "on_each_pair's_order": {"agree": 2, "disagree": 0, "too_close_to_tell": 1}}, "rev-vdW-DF2 against r²SCAN+rVV10": {"on_each_member's_sign": {"agree": 3, "disagree": 0}, "on_each_pair's_order": {"agree": 2, "disagree": 0, "too_close_to_tell": 1}, "mean_difference": 0.07, "mean_absolute_difference_as_percent_of_the_mean_size": 24.7, "mean_absolute_difference_in_changes_between_members_as_percent_of_their_mean_size": 18.8}, "RPBE-D3 against r²SCAN+rVV10": {"on_each_member's_sign": {"agree": 3, "disagree": 0}, "on_each_pair's_order": {"agree": 2, "disagree": 0, "too_close_to_tell": 1}, "mean_difference": 0.127, "mean_absolute_difference_as_percent_of_the_mean_size": 44.7, "mean_absolute_difference_in_changes_between_members_as_percent_of_their_mean_size": 37.5}, "HSE06-D3 against r²SCAN+rVV10": {"on_each_member's_sign": {"agree": 3, "disagree": 0}, "on_each_pair's_order": {"agree": 2, "disagree": 0, "too_close_to_tell": 1}, "mean_difference": 0.04, "mean_absolute_difference_as_percent_of_the_mean_size": 14.1, "mean_absolute_difference_in_changes_between_members_as_percent_of_their_mean_size": 12.5}, "ωB97M-V against r²SCAN+rVV10": {"on_each_member's_sign": {"agree": 3, "disagree": 0}, "on_each_pair's_order": {"agree": 2, "disagree": 0, "too_close_to_tell": 1}, "mean_difference": -0.03, "mean_absolute_difference_as_percent_of_the_mean_size": 10.6, "mean_absolute_difference_in_changes_between_members_as_percent_of_their_mean_size": 12.5}}}]}